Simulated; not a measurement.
{"property": "nucleation of a metal on a surface: a small cluster, flat against heaped", "metal": "Bi", "atoms": 5, "substrate": "Al(111)", "series": ["Bi clusters on Al(111), by the number of atoms", "Clusters of 5 atoms on Al(111), by the metal", "Clusters of 5 Bi atoms, by the substrate"], "slab": "The slab was cut from the bulk crystal, and its lowest 32 atoms are held. Its cell has 64 atoms.", "method": "Plane-wave PAW DFT in our DFT code, with a dipole correction, a 3×3 k-mesh and 0.15 eV of Gaussian smearing, from which the energies are extrapolated to none. r²SCAN+rVV10 (cutoff 450 eV) chose the structures. RPBE (420 eV) and PBEsol (420 eV) relaxed those again wherever they give a value, with no wider search. Each of these has its own lattice constant. In our DFT code each final energy had a search for lower electronic states with collinear spins, which doesn't try every magnetic order. There is no spin–orbit, zero-point or thermal term, and no vibrations were calculated. The free atom is in each method's lowest state, which needn't be the real atom's.", "search": "The learned potentials PET-MAD-S v1.6.0 and PET-OMat-S v1.0.0 (with D3) relaxed 216 random, grown and altered starts, and any that split or came within 4.3 Å of its periodic image was dropped. r²SCAN+rVV10 at 450 eV on a 2×2 k-mesh shifted off Γ began to relax 14 of their low structures, and went on with 7, of which 5 had the full settings. A potential also chose some of the relaxations' steps, but every structure here ends on DFT's own forces (at most 0.06 eV/Å, or 0.08 in the other relaxed methods).", "definitions": "A cluster is heaped if an atom sits on top of others, or stands over 1.2 Å above one and clearly further from the slab, so an upright one counts. Any other is called flat, and can be tilted, puckered or even three-dimensional. Either may be a saddle. One under which a bond of the slab has parted counts apart, as reacted. Reactions, alloying and defects weren't searched for. But for their difference, the energies are of the lower of flat and heaped, and a positive binding is a gain.", "known_errors": "This method missed our own marks against measurements. In r²SCAN+rVV10, dimers' binding on metals had a median error of 47% (0.09 eV; always guessing the measured median gives 34%), too strong in 6 of 14, with the right sign in 10 of 11 changes over 0.1 eV. Lone atoms' binding, nearly all on metals, had a median error of 26% (0.53 eV; always guessing the measured median gives 15%), too strong in 21 of 26, with the right sign in 48 of 62 changes over 0.1 eV. Whether the flat cluster of six is the lower gave the observed wetting in 50 of 59 pairs, and wrongly said 'wets' in 9 and 'does not wet' in 0, while guessing that metals alone are wetted gets 50. No nitride, silica or passivated face was among these. A search of twice the effort from another seed, on 25 random pairs of this sort, ended over 0.1 eV lower for 8 of 129 structures and as much higher for 1 (by at most 1.2 eV, or 11% of that one's binding against free atoms). It found 6 forms that the first hadn't, and missed 3. With a denser mesh (and a metal one layer thicker) or a wider sheet, the binding per atom of 12 clusters of four against free atoms moved by at most 0.09 eV (2%). Heaped less flat moved by at most 0.11 eV (10% of its mean size), but for one case whose new search missed the lowest heap, by 2.0 eV.", "energies_eV": {"heaped less flat, for the whole cluster (positive if flat is lower)": {"r²SCAN+rVV10": 0.47, "RPBE": 0.42, "PBEsol": 0.53}, "binding per atom, against lone adatoms": {"r²SCAN+rVV10": -0.11, "RPBE": -0.15, "PBEsol": -0.08}, "binding of the last atom, against a lone adatom": {"r²SCAN+rVV10": -0.06, "RPBE": -0.1, "PBEsol": -0.01}, "binding per atom, against free atoms": {"r²SCAN+rVV10": 2.74, "RPBE": 2.37, "PBEsol": 3.16}, "binding against two clusters, of 3 and 2 atoms": {"r²SCAN+rVV10": -0.01, "RPBE": -0.12, "PBEsol": 0.01}}, "agreement_on_the_sign": {"heaped less flat, for the whole cluster (positive if flat is lower)": "all 3 methods agree", "binding per atom, against lone adatoms": "all 3 methods agree"}, "structures_in_r²SCAN+rVV10": {"surface_cell_ang": [[11.28, 0.0], [5.64, 9.77]], "flat": {"shape": "planar", "raised_atoms": 0, "distances_between_neighbours_ang": [3.14, 3.18, 3.23, 3.23], "each_atom's_nearest_in_the_slab_ang": ["Al 2.83, Al 2.83, Al 2.90", "Al 2.77, Al 2.87, Al 3.03", "Al 2.77", "Al 2.96, Al 2.99, Al 3.02", "Al 2.83, Al 2.84, Al 2.93"], "heights_over_the_clean_slab's_highest_atom_but_H_ang": [2.33, 2.35, 2.7, 2.49, 2.35], "largest_move_of_a_slab_atom_but_H_ang": 0.1, "atoms'_Hirshfeld_moments_muB": [0.0, 0.0, 0.0, 0.0, 0.0], "moment_of_the_cell_muB": 0.0, "work_function_eV": 4.11, "binding_within_the_cluster_lifted_off_and_frozen_eV": 5.2, "binding_of_that_frozen_cluster_to_the_slab_eV": 8.49, "distance_to_its_periodic_image_ang": 4.7, "atoms_from_its_middle_ang": ["Bi 2.17 -2.30 -0.12", "Bi 2.45 2.79 -0.09", "Bi -0.61 -0.70 0.25", "Bi -0.67 2.52 0.05", "Bi -3.34 -2.31 -0.09"], "nearest_slab_atoms_ang": ["Al -0.57 -0.71 -2.51", "Al 2.23 4.25 -2.44", "Al 2.26 -0.68 -2.43", "Al 0.79 -3.24 -2.40", "Al -3.43 -0.66 -2.39", "Al -1.94 -3.19 -2.41", "Al 3.70 1.66 -2.42", "Al 3.68 -3.20 -2.43", "Al -4.88 -3.17 -2.43", "Al -2.03 1.70 -2.44", "Al -0.61 4.20 -2.43", "Al 0.85 1.70 -2.43"]}, "heaped": {"shape": "three-dimensional", "raised_atoms": 1, "distances_between_neighbours_ang": [3.01, 3.04, 3.04, 3.07], "each_atom's_nearest_in_the_slab_ang": ["Al 2.81, Al 2.84, Al 3.07", "Al 2.83, Al 2.88, Al 3.00", "Al 2.78", "Al 3.82", "Al 2.84, Al 2.85, Al 3.06"], "heights_over_the_clean_slab's_highest_atom_but_H_ang": [2.36, 2.38, 2.73, 3.77, 2.41], "largest_move_of_a_slab_atom_but_H_ang": 0.12, "atoms'_Hirshfeld_moments_muB": [0.0, 0.0, 0.0, 0.0, 0.0], "moment_of_the_cell_muB": 0.0, "work_function_eV": 4.13, "binding_within_the_cluster_lifted_off_and_frozen_eV": 5.98, "binding_of_that_frozen_cluster_to_the_slab_eV": 7.24, "distance_to_its_periodic_image_ang": 4.5, "atoms_from_its_middle_ang": ["Bi -2.67 0.92 -0.37", "Bi 1.80 3.02 -0.35", "Bi 2.28 0.01 0.00", "Bi -0.47 -0.63 1.04", "Bi -0.94 -3.31 -0.32"], "nearest_slab_atoms_ang": ["Al 1.83 -0.20 -2.74", "Al -2.34 2.40 -2.73", "Al 0.41 2.28 -2.71", "Al -3.84 -0.22 -2.68", "Al -2.41 -2.61 -2.65", "Al 0.49 -2.63 -2.68", "Al 3.34 2.27 -2.67", "Al 1.88 4.77 -2.78", "Al -0.92 -5.10 -2.80", "Al -0.97 -0.14 -2.71"]}}, "lone_adatom": {"binding_against_the_free_atom_eV": {"r²SCAN+rVV10": 2.85, "RPBE": 2.52, "PBEsol": 3.24}, "in_r²SCAN+rVV10": {"each_atom's_nearest_in_the_slab_ang": ["Al 2.78, Al 2.78, Al 2.78"], "heights_over_the_clean_slab's_highest_atom_but_H_ang": [2.23], "largest_move_of_a_slab_atom_but_H_ang": 0.12, "atoms'_Hirshfeld_moments_muB": [0.0], "moment_of_the_cell_muB": 0.0, "work_function_eV": 4.19}}, "free_atom's_unpaired_electrons": {"r²SCAN+rVV10": 3.0, "RPBE": 3.0, "PBEsol": 3.0, "r²SCAN+rVV10 in VASP": 3.0}, "clean_slab_in_r²SCAN+rVV10": {"work_function_eV": 4.14}, "other_runs": "Those of the lone adatom, the clean slab and the other references are in this pair's record of two atoms, and each smaller cluster's in its own.", "run_times": ["search for a cluster's structures on the learned potential PET-MAD-S v1.6.0 (69 atoms): 769 s on 8 vCPUs (AMD EPYC).", "search for a cluster's structures on the learned potential PET-OMat-S v1.0.0 (69 atoms): 372 s on 8 vCPUs (AMD EPYC).", "r²SCAN+rVV10 points of a first look at a cluster (first steps chosen on PET-MAD-S v1.6.0, corrected to them), in our DFT code, 6 runs (69 atoms): 37 to 54 s each on 8 vCPUs (AMD EPYC 9755, Intel Xeon).", "r²SCAN+rVV10 points of a first look at a cluster (first steps chosen on PET-OMat-S v1.0.0, corrected to them), in our DFT code, 8 runs (69 atoms): 36 to 128 s each on 8 vCPUs (AMD EPYC, AMD EPYC 9755, Intel Xeon).", "r²SCAN+rVV10 points that relax a cluster (first steps chosen on PET-MAD-S v1.6.0, corrected to them), in our DFT code, 2 runs (69 atoms): 54 to 220 s each on 8 vCPUs (Intel Xeon).", "r²SCAN+rVV10 points that relax a cluster (first steps chosen on PET-OMat-S v1.0.0, corrected to them), in our DFT code, 2 runs (69 atoms): 41 to 50 s each on 8 vCPUs (AMD EPYC, Intel Xeon).", "r²SCAN+rVV10 points that relax a cluster, with the search for lower states (first steps chosen on PET-MAD-S v1.6.0, corrected to them), in our DFT code, 2 runs (69 atoms): 134 to 159 s each on 16 vCPUs (AMD EPYC, Intel Xeon).", "r²SCAN+rVV10 points that relax a cluster, with the search for lower states (first steps chosen on PET-OMat-S v1.0.0, corrected to them), in our DFT code, 3 runs (69 atoms): 223 to 550 s each on 16 vCPUs (AMD EPYC, Intel Xeon).", "RPBE points that relax a cluster, with the search for lower states (first steps chosen on PET-OMat-S v1.0.0, corrected to them), in our DFT code (69 atoms): 86 s on 16 vCPUs (AMD EPYC).", "PBEsol points that relax a cluster, with the search for lower states (first steps chosen on PET-OMat-S v1.0.0, corrected to them), in our DFT code (69 atoms): 91 s on 16 vCPUs (AMD EPYC).", "r²SCAN+rVV10 single points of a cluster lifted off its slab, with the search for lower states, in our DFT code, 2 runs (5 atoms): 263 to 452 s each on 8 vCPUs (Intel Xeon).", "RPBE points that relax a cluster, with the search for lower states (first steps chosen on PET-MAD-S v1.6.0, corrected to them), in our DFT code (69 atoms): 88 s on 16 vCPUs (AMD EPYC).", "PBEsol points that relax a cluster, with the search for lower states (first steps chosen on PET-MAD-S v1.6.0, corrected to them), in our DFT code (69 atoms): 150 s on 16 vCPUs (Intel Xeon)."]}